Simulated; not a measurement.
{"series": "Au clusters on bare CoSi₂(111), ending in a Si–Co–Si trilayer", "what_changes": "the number of atoms", "about": "These values are gathered from the members' own records, and the series may have further members that aren't given here. A pair of members is compared in the methods that have both. The methods disagree on it if two put it in opposite orders, each by more than any stated margin, and it's otherwise too close to tell if one is within that margin. Signs are counted likewise. A percentage is null where the mean size is within the margin. Agreement between methods doesn't show that they're right.", "quantities": [{"quantity": "heaped less flat, for the whole cluster (positive if flat is lower), in eV", "methods_and_checks": ["Slab DFT in our DFT code, on the lowest flat and heaped clusters that a search with learned potentials and DFT found. Each semilocal method relaxed those, and any hybrid's or VASP's values are single points. A positive binding is a gain. One that breaks or much stretches a bond of the slab counts as reacted, and is used only where no other was found, or where most clusters react. A cluster is heaped if an atom sits on top of others, or stands over 1.2 Å above one and clearly further from the slab, so an upright one counts. Any other is called flat, and can be tilted, puckered or even three-dimensional. Either may be a saddle. This method missed our own marks against measurements. In r²SCAN+rVV10, dimers' binding on metals had a median error of 47% (0.09 eV; always guessing the measured median gives 34%), too strong in 6 of 14, with the right sign in 10 of 11 changes over 0.1 eV. Lone atoms' binding, nearly all on metals, had a median error of 26% (0.53 eV; always guessing the measured median gives 15%), too strong in 21 of 26, with the right sign in 48 of 62 changes over 0.1 eV. Whether the flat cluster of six is the lower gave the observed wetting in 50 of 59 pairs, and wrongly said 'wets' in 9 and 'does not wet' in 0, while guessing that metals alone are wetted gets 50. No nitride, silica or passivated face was among these. The search can miss a form's lowest cluster, and the slab, its mesh or a sheet's cell can be too small. A search of twice the effort from another seed, on 25 random pairs whose surface mostly stays intact, ended over 0.1 eV lower for 8 of 129 structures and as much higher for 1 (by at most 1.2 eV, or 11% of that one's binding against free atoms). It found 6 forms that the first hadn't, and missed 3. With a denser mesh (and a metal one layer thicker) or a wider sheet, the binding per atom of 12 clusters of four against free atoms moved by at most 0.09 eV (2%). Heaped less flat moved by at most 0.11 eV (10% of its mean size), but for one case whose new search missed the lowest heap, by 2.0 eV."], "members": [{"member": "2 atoms", "r²SCAN+rVV10": 1.98, "RPBE": 1.1}, {"member": "3 atoms", "r²SCAN+rVV10": 0.97, "RPBE": 0.18}, {"member": "4 atoms", "r²SCAN+rVV10": 0.6, "RPBE": -0.04}, {"member": "5 atoms", "note": "Its own record lists doubts.", "r²SCAN+rVV10": 0.47, "RPBE": -0.05}, {"member": "6 atoms", "note": "Its own record lists doubts.", "r²SCAN+rVV10": 0.42, "RPBE": 0.07}], "agreement": {"margin": 0.05, "RPBE against r²SCAN+rVV10": {"on_each_member's_sign": {"agree": 3, "disagree": 0, "too_close_to_tell": 2}, "on_each_pair's_order": {"agree": 7, "disagree": 1, "too_close_to_tell": 2}, "mean_difference": -0.636, "mean_absolute_difference_as_percent_of_the_mean_size": 71.6, "mean_absolute_difference_in_changes_between_members_as_percent_of_their_mean_size": 36.7}}}, {"quantity": "binding of the last atom, against a lone adatom, in eV", "methods_and_checks": ["Slab DFT in our DFT code, on the lowest flat and heaped clusters that a search with learned potentials and DFT found. Each semilocal method relaxed those, and any hybrid's or VASP's values are single points. A positive binding is a gain. One that breaks or much stretches a bond of the slab counts as reacted, and is used only where no other was found, or where most clusters react. A cluster is heaped if an atom sits on top of others, or stands over 1.2 Å above one and clearly further from the slab, so an upright one counts. Any other is called flat, and can be tilted, puckered or even three-dimensional. Either may be a saddle. This method missed our own marks against measurements. In r²SCAN+rVV10, dimers' binding on metals had a median error of 47% (0.09 eV; always guessing the measured median gives 34%), too strong in 6 of 14, with the right sign in 10 of 11 changes over 0.1 eV. Lone atoms' binding, nearly all on metals, had a median error of 26% (0.53 eV; always guessing the measured median gives 15%), too strong in 21 of 26, with the right sign in 48 of 62 changes over 0.1 eV. Whether the flat cluster of six is the lower gave the observed wetting in 50 of 59 pairs, and wrongly said 'wets' in 9 and 'does not wet' in 0, while guessing that metals alone are wetted gets 50. No nitride, silica or passivated face was among these. The search can miss a form's lowest cluster, and the slab, its mesh or a sheet's cell can be too small. A search of twice the effort from another seed, on 25 random pairs whose surface mostly stays intact, ended over 0.1 eV lower for 8 of 129 structures and as much higher for 1 (by at most 1.2 eV, or 11% of that one's binding against free atoms). It found 6 forms that the first hadn't, and missed 3. With a denser mesh (and a metal one layer thicker) or a wider sheet, the binding per atom of 12 clusters of four against free atoms moved by at most 0.09 eV (2%). Heaped less flat moved by at most 0.11 eV (10% of its mean size), but for one case whose new search missed the lowest heap, by 2.0 eV."], "members": [{"member": "2 atoms", "r²SCAN+rVV10": -0.67, "RPBE": -0.51}, {"member": "3 atoms", "r²SCAN+rVV10": -0.37, "RPBE": -0.4}, {"member": "4 atoms", "r²SCAN+rVV10": -0.3, "RPBE": -0.2}, {"member": "5 atoms", "note": "Its own record lists doubts.", "r²SCAN+rVV10": -0.32, "RPBE": -0.29}, {"member": "6 atoms", "note": "Its own record lists doubts.", "r²SCAN+rVV10": -0.35, "RPBE": -0.31}], "agreement": {"margin": 0.05, "RPBE against r²SCAN+rVV10": {"on_each_member's_sign": {"agree": 5, "disagree": 0}, "on_each_pair's_order": {"agree": 5, "disagree": 0, "too_close_to_tell": 5}, "mean_difference": 0.06, "mean_absolute_difference_as_percent_of_the_mean_size": 17.9, "mean_absolute_difference_in_changes_between_members_as_percent_of_their_mean_size": 57.0}}}, {"quantity": "energy per atom over the bulk metal, in eV", "methods_and_checks": ["Slab DFT in our DFT code, on the lowest flat and heaped clusters that a search with learned potentials and DFT found. Each semilocal method relaxed those, and any hybrid's or VASP's values are single points. A positive binding is a gain. One that breaks or much stretches a bond of the slab counts as reacted, and is used only where no other was found, or where most clusters react. A cluster is heaped if an atom sits on top of others, or stands over 1.2 Å above one and clearly further from the slab, so an upright one counts. Any other is called flat, and can be tilted, puckered or even three-dimensional. Either may be a saddle. This method missed our own marks against measurements. In r²SCAN+rVV10, dimers' binding on metals had a median error of 47% (0.09 eV; always guessing the measured median gives 34%), too strong in 6 of 14, with the right sign in 10 of 11 changes over 0.1 eV. Lone atoms' binding, nearly all on metals, had a median error of 26% (0.53 eV; always guessing the measured median gives 15%), too strong in 21 of 26, with the right sign in 48 of 62 changes over 0.1 eV. Whether the flat cluster of six is the lower gave the observed wetting in 50 of 59 pairs, and wrongly said 'wets' in 9 and 'does not wet' in 0, while guessing that metals alone are wetted gets 50. No nitride, silica or passivated face was among these. The search can miss a form's lowest cluster, and the slab, its mesh or a sheet's cell can be too small. A search of twice the effort from another seed, on 25 random pairs whose surface mostly stays intact, ended over 0.1 eV lower for 8 of 129 structures and as much higher for 1 (by at most 1.2 eV, or 11% of that one's binding against free atoms). It found 6 forms that the first hadn't, and missed 3. With a denser mesh (and a metal one layer thicker) or a wider sheet, the binding per atom of 12 clusters of four against free atoms moved by at most 0.09 eV (2%). Heaped less flat moved by at most 0.11 eV (10% of its mean size), but for one case whose new search missed the lowest heap, by 2.0 eV."], "members": [{"member": "2 atoms", "r²SCAN+rVV10": 0.0, "RPBE": -0.2}, {"member": "3 atoms", "r²SCAN+rVV10": 0.01, "RPBE": -0.15}, {"member": "4 atoms", "r²SCAN+rVV10": 0.0, "RPBE": -0.18}, {"member": "5 atoms", "note": "Its own record lists doubts.", "r²SCAN+rVV10": -0.01, "RPBE": -0.18}, {"member": "6 atoms", "note": "Its own record lists doubts.", "r²SCAN+rVV10": -0.01, "RPBE": -0.17}], "agreement": {"margin": 0.04, "RPBE against r²SCAN+rVV10": {"on_each_member's_sign": {"agree": 0, "disagree": 0, "too_close_to_tell": 5}, "on_each_pair's_order": {"agree": 0, "disagree": 0, "too_close_to_tell": 10}, "mean_difference": -0.174, "mean_absolute_difference_as_percent_of_the_mean_size": null, "mean_absolute_difference_in_changes_between_members_as_percent_of_their_mean_size": null}}}]}